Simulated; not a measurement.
{"property": "nucleation of a metal on a surface: a small cluster", "metal": "Pd", "atoms": 2, "substrate": "4H-SiC(0001), with one H on each top Si atom", "series": ["Pd clusters on 4H-SiC(0001), with one H on each top Si atom, by the number of atoms", "Clusters of 2 atoms on 4H-SiC(0001), with one H on each top Si atom, by the metal", "Clusters of 2 Pd atoms, by the substrate"], "slab": "The slab was cut from the bulk crystal, with 4 bilayers and an H-capped back. The lowest bilayer and its H are held. Its cell has 120 atoms. It ends on a hexagonally stacked bilayer, which is one of this polytype's two sorts of terrace.", "method": "Plane-wave PAW DFT, with a dipole correction, a 2×2 k-mesh and 0.03 eV of Gaussian smearing, from which the energies are extrapolated to none. r²SCAN+rVV10 (cutoff 510 eV) chose the structures. PBEsol (510 eV) and rev-vdW-DF2 (510 eV) relaxed those again wherever they give a value, with no wider search. All are on r²SCAN+rVV10's lattice. HSE06+D3(BJ) (510 eV) gives single points on r²SCAN+rVV10's structures. In the DFT code each final energy had a search for lower electronic states with collinear spins, which doesn't try every magnetic order. There is no spin–orbit, zero-point or thermal term, and no vibrations were calculated. The free atom is in each method's lowest state, which needn't be the real atom's.", "search": "The learned potentials PET-MAD-S v1.6.0 and PET-OMat-S v1.0.0 (with D3) and a third one relaxed 430 random, grown and altered starts, and any that split or came within 4.3 Å of its periodic image was dropped. r²SCAN+rVV10 at 450 eV on a 1×1 k-mesh shifted off Γ began to relax 6 of their low structures, and went on with 4, of which 1 had the full settings. A potential also chose some of the relaxations' steps, but every structure here ends on DFT's own forces (at most 0.06 eV/Å, or 0.08 in the other relaxed methods).", "definitions": "On the learned potentials most of this metal's clusters break bonds of this surface, so flat and heaped ones aren't compared. The energies are of the lowest structure that was met by relaxing clusters onto the surface, and include any reaction, so the binding against free atoms is only a lower bound. A positive binding is a gain.", "known_errors": "This method missed our own marks against measurements. In r²SCAN+rVV10, dimers' binding on metals had a median error of 47% (0.09 eV; always guessing the measured median gives 34%), too strong in 6 of 14, with the right sign in 10 of 11 changes over 0.1 eV. Lone atoms' binding, nearly all on metals, had a median error of 26% (0.53 eV; always guessing the measured median gives 15%), too strong in 21 of 26, with the right sign in 48 of 62 changes over 0.1 eV. Whether the flat cluster of six is the lower gave the observed wetting in 50 of 59 pairs, and wrongly said 'wets' in 9 and 'does not wet' in 0, while guessing that metals alone are wetted gets 50. No nitride, silica or passivated face was among these. A search of twice the effort from another seed, on 5 random pairs of this sort, ended over 0.1 eV lower for 3 of 10 structures and as much higher for 1 (by at most 0.6 eV, or 4% of that one's binding against free atoms).", "doubts": ["Bulk Pd is magnetic in r²SCAN+rVV10, which the real metal isn't.", "Some of these results are doubtful; see the notes after them."], "energies_eV": {"binding per atom, against lone adatoms": {"r²SCAN+rVV10": 0.52, "PBEsol": 0.44, "rev-vdW-DF2": 0.5, "HSE06+D3(BJ)": 0.42}, "energy per atom over the bulk metal": {"r²SCAN+rVV10": 1.2, "PBEsol": 0.96, "rev-vdW-DF2": 1.09}, "binding per atom, against free atoms": {"r²SCAN+rVV10": 3.24, "PBEsol": 3.48, "rev-vdW-DF2": 2.94, "HSE06+D3(BJ)": 2.85}}, "agreement_on_the_sign": {"binding per atom, against lone adatoms": "all 4 methods agree"}, "structures_in_r²SCAN+rVV10": {"surface_cell_ang": [[10.65, 0.0], [-5.33, 9.22]], "lowest": {"shape": "a line", "distances_between_neighbours_ang": [2.71], "each_atom's_nearest_in_the_slab_ang": ["H 1.68, H 1.81, Si 2.38, Si 2.66", "H 1.68, H 1.81, Si 2.38, Si 2.66"], "heights_over_the_clean_slab's_highest_atom_but_H_ang": [2.04, 2.04], "slab_bonds_parted": {"H–Si": 1}, "largest_move_of_a_slab_atom_but_H_ang": 0.09, "bader_charge_e": -0.28, "atoms'_Hirshfeld_moments_muB": [0.0, 0.0], "moment_of_the_cell_muB": 0.0, "highest_filled_and_lowest_empty_level_on_the_mesh_from_the_vacuum_eV": [-5.52, -3.24], "binding_within_the_cluster_lifted_off_and_frozen_eV": 1.34, "binding_of_that_frozen_cluster_to_the_slab_eV": 5.15, "distance_to_its_periodic_image_ang": 8.4, "atoms_from_its_middle_ang": ["Pd 1.17 -0.68 0.00", "Pd -1.17 0.68 0.00"], "nearest_slab_atoms_ang": ["H -0.23 -0.40 0.88", "H 2.76 -1.40 -0.49", "H -2.60 1.69 -0.49", "Si 0.05 0.09 -1.95", "H -2.63 -1.46 -0.54", "H 0.05 -3.00 -0.54", "Si 2.69 -1.41 -2.07", "Si -2.56 1.62 -2.07", "H 2.74 1.66 -0.56", "H 0.07 3.20 -0.56", "C 1.83 0.13 -2.68", "C -0.80 1.65 -2.68", "Si -2.60 -1.43 -2.03", "Si 0.06 -2.97 -2.03"]}}, "states_in_HSE06+D3(BJ)": {"lowest": {"moment_of_the_cell_muB": 0.0, "highest_filled_and_lowest_empty_level_on_the_mesh_from_the_vacuum_eV": [-6.08, -3.03]}, "clean slab": {"band_edges_from_the_vacuum_on_a_3x3_mesh_through_Gamma_eV": [-6.5, -3.08]}}, "lone_adatom": {"binding_against_the_free_atom_eV": {"r²SCAN+rVV10": 2.72, "PBEsol": 3.04, "rev-vdW-DF2": 2.44, "HSE06+D3(BJ)": 2.43}, "in_r²SCAN+rVV10": {"each_atom's_nearest_in_the_slab_ang": ["H 1.75, H 1.75, Si 2.41, Si 2.41"], "heights_over_the_clean_slab's_highest_atom_but_H_ang": [1.91], "largest_move_of_a_slab_atom_but_H_ang": 0.07, "bader_charge_e": -0.14, "atoms'_Hirshfeld_moments_muB": [0.0], "moment_of_the_cell_muB": 0.0, "highest_filled_and_lowest_empty_level_on_the_mesh_from_the_vacuum_eV": [-5.55, -3.12]}}, "free_atom's_unpaired_electrons": {"r²SCAN+rVV10": 0.0, "PBEsol": 0.0, "rev-vdW-DF2": 0.0, "HSE06+D3(BJ)": 0.0}, "bulk_metal_cohesive_energy_eV": {"r²SCAN+rVV10": 4.44, "PBEsol": 4.44, "rev-vdW-DF2": 4.02}, "clean_slab_in_r²SCAN+rVV10": {"band_edges_from_the_vacuum_on_a_3x3_mesh_through_Gamma_eV": [-6.13, -3.29]}, "notes_on_the_results": {"doubts": ["On the learned potentials, bonds of the slab parted under 100% of the clusters of four that were let down on it. Such structures are many, so a lower one may well have been missed, for the lone adatom too."]}, "run_times": ["relaxations with a learned potential, and not DFT, 3 runs (121 to 122 atoms): 7 to 17 s each on one shared H100.", "search for a cluster's structures on the learned potential PET-MAD-S v1.6.0, 2 runs (121 to 122 atoms): 296 to 998 s each on 8 vCPUs (AMD EPYC, Intel Xeon).", "search for a cluster's structures on the learned potential PET-OMat-S v1.0.0, 2 runs (121 to 122 atoms): 302 to 959 s each on 8 vCPUs (AMD EPYC).", "r²SCAN+rVV10 points of a first look at a cluster, in the DFT code, 4 runs (121 to 122 atoms): 11 to 13 s each on one H100.", "r²SCAN+rVV10 points of a first look at a cluster (first steps chosen on PET-MAD-S v1.6.0, corrected to them), in the DFT code, 6 runs (121 to 122 atoms): 18 to 23 s each on one H100.", "r²SCAN+rVV10 points of a first look at a cluster (first steps chosen on PET-OMat-S v1.0.0, corrected to them), in the DFT code, 4 runs (121 to 122 atoms): 18 to 19 s each on one H100.", "r²SCAN+rVV10 points that relax a cluster (first steps chosen on PET-OMat-S v1.0.0, corrected to them), in the DFT code, 2 runs (121 to 122 atoms): 15 to 20 s each on one H100.", "r²SCAN+rVV10 points that relax a cluster, in the DFT code, 2 runs (121 to 122 atoms): 8 s each on one H100.", "r²SCAN+rVV10 points that relax a cluster (first steps chosen on PET-MAD-S v1.6.0, corrected to them), in the DFT code, 4 runs (121 to 122 atoms): 14 to 16 s each on one H100.", "r²SCAN+rVV10 points that relax a cluster, with the search for lower states (first steps chosen on PET-OMat-S v1.0.0, corrected to them), in the DFT code (122 atoms): 29 s on one H100.", "PBEsol points that relax a cluster, with the search for lower states (first steps chosen on PET-OMat-S v1.0.0, corrected to them), in the DFT code (122 atoms): 20 s on one H100.", "rev-vdW-DF2 points that relax a cluster, with the search for lower states (first steps chosen on PET-OMat-S v1.0.0, corrected to them), in the DFT code (122 atoms): 20 s on one H100.", "HSE06+D3(BJ) single point of a cluster on its slab, with the search for lower states, in the DFT code, 2 runs (121 to 122 atoms): 34 s each on one H100.", "r²SCAN+rVV10 single points of a cluster lifted off its slab, with the search for lower states, in the DFT code (2 atoms): 10 s on one H100.", "r²SCAN+rVV10 relaxation of a clean slab (120 atoms): 79 s on 16 vCPUs (AMD EPYC).", "test of whether clusters break a slab's bonds, on the learned potential PET-MAD-S v1.6.0 (124 atoms): 294 s on 4 vCPUs (AMD EPYC).", "test of whether clusters break a slab's bonds, on the learned potential PET-OMat-S v1.0.0 (124 atoms): 164 s on 4 vCPUs (AMD EPYC).", "drawing of a cluster's random starts, 5 runs (121 to 123 atoms): 2 to 3 s each on 4 vCPUs (AMD EPYC, Intel Xeon).", "r²SCAN+rVV10 points that relax a cluster, with the search for lower states (first steps chosen on PET-MAD-S v1.6.0, corrected to them), in the DFT code (121 atoms): 28 s on one H100.", "r²SCAN+rVV10 points that relax a cluster, with the search for lower states, in the DFT code (121 atoms): 18 s on one H100.", "PBEsol relaxation of a clean slab, 2 runs (120 atoms): 12 to 90 s each on 16 vCPUs (AMD EPYC).", "PBEsol points that relax a cluster, with the search for lower states (first steps chosen on PET-MAD-S v1.6.0, corrected to them), in the DFT code (121 atoms): 25 s on one H100.", "rev-vdW-DF2 relaxation of a clean slab, 2 runs (120 atoms): 23 to 136 s each on 16 vCPUs (AMD EPYC).", "rev-vdW-DF2 points that relax a cluster, with the search for lower states (first steps chosen on PET-MAD-S v1.6.0, corrected to them), in the DFT code (121 atoms): 22 s on one H100.", "r²SCAN+rVV10 single point of a clean slab, with the search for lower states, in the DFT code (120 atoms): 78 s on 16 vCPUs (AMD EPYC).", "r²SCAN+rVV10 states of a free atom in the DFT code (1 atoms): 108 s on 8 vCPUs (AMD EPYC).", "r²SCAN+rVV10 relaxation of a bulk metal in the DFT code (1 atoms): 13 s on 8 vCPUs (AMD EPYC).", "r²SCAN+rVV10 single point of a clean slab, for its band edges, in the DFT code (120 atoms): 10 s on one H200.", "PBEsol single point of a clean slab, with the search for lower states, in the DFT code (120 atoms): 57 s on 16 vCPUs (AMD EPYC).", "PBEsol states of a free atom in the DFT code (1 atoms): 21 s on 8 vCPUs (AMD EPYC).", "PBEsol relaxation of a bulk metal in the DFT code (1 atoms): 9 s on 8 vCPUs (AMD EPYC).", "rev-vdW-DF2 single point of a clean slab, with the search for lower states, in the DFT code (120 atoms): 67 s on 16 vCPUs (AMD EPYC).", "rev-vdW-DF2 states of a free atom in the DFT code (1 atoms): 38 s on 8 vCPUs (AMD EPYC).", "rev-vdW-DF2 relaxation of a bulk metal in the DFT code (1 atoms): 10 s on 8 vCPUs (AMD EPYC).", "HSE06+D3(BJ) single point of a clean slab, with the search for lower states, in the DFT code (120 atoms): 38 s on one H200.", "HSE06+D3(BJ) states of a free atom in the DFT code (1 atoms): 50 s on 8 vCPUs (Intel Xeon).", "HSE06+D3(BJ) single point of a clean slab, for its band edges, in the DFT code (120 atoms): 13 s on one H200."]}